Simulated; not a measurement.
{"series": "Adsorption of CH4 on H-ended Si, beyond DFT", "what_changes": "the face", "about": "These values are gathered from the members' own records, and the series may have further members that aren't given here. A pair of members is compared in the methods that have both. The methods disagree on it if two put it in opposite orders, each by more than any stated margin, and it's otherwise too close to tell if one is within that margin. Signs are counted likewise. A percentage is null where the mean size is within the margin. Agreement between methods doesn't show that they're right.", "quantities": [{"quantity": "adsorption energy, in eV", "methods_and_checks": ["Plane-wave PAW DFT, with one adsorbate in a periodic slab's cell. A learned potential proposed the poses, r²SCAN+rVV10 relaxed the best, and the other functionals took its lowest structure, which they relaxed again on metals and left as it was elsewhere, so another form may be lower in them. Each value is for the lowest structure found in which the adsorbate stays whole, counted from the clean slab and the free adsorbate, and is negative for binding. A member that reacted in every start, or in effect in its lowest structure, is missing. Reactions weren't searched for and no barrier was calculated, so a member with no remark on a lower product may be only metastable too. Members can also differ in their cell, as each one's coverage shows, and unlike surfaces in their slab's thickness and in how fully they're ended. The methods beyond DFT are single points on r²SCAN+rVV10's structures. The RPA takes the whole slab and PBEsol's orbitals, and rSE adds renormalised single excitations. A CCSD(T)-corrected value is RPA+rSE's on the slab, or failing that r²SCAN+rVV10's, plus CCSD(T)'s difference from it on a capped cluster."], "members": [{"member": "Si(100)-(2×1), with one H on each dimer atom", "note": "0.8 per nm²; no bond to the surface; in r²SCAN+rVV10 its class is unchecked against measurements; in CCSD(T) its class is unchecked against measurements", "CCSD(T)-corrected": -0.12, "RPA+rSE": -0.12, "RPA": -0.09, "r²SCAN+rVV10": -0.12, "rev-vdW-DF2": -0.12, "RPBE-D3": -0.13, "HSE06-D3": -0.16, "ωB97M-V": -0.16}, {"member": "Si(111), with one H on each top Si atom", "note": "0.9 per nm²; no bond to the surface; in r²SCAN+rVV10 its class is unchecked against measurements; in CCSD(T) its class is unchecked against measurements", "CCSD(T)-corrected": -0.08, "RPA+rSE": -0.08, "RPA": -0.06, "r²SCAN+rVV10": -0.08, "rev-vdW-DF2": -0.09, "RPBE-D3": -0.1, "HSE06-D3": -0.12, "ωB97M-V": -0.11}], "agreement": {"margin": 0.05, "all methods": {"on_each_member's_sign": {"agree": 2, "disagree": 0}, "on_each_pair's_order": {"agree": 0, "disagree": 0, "too_close_to_tell": 1}}, "RPA+rSE against CCSD(T)-corrected": {"on_each_member's_sign": {"agree": 2, "disagree": 0}, "on_each_pair's_order": {"agree": 0, "disagree": 0, "too_close_to_tell": 1}, "mean_difference": 0.0, "mean_absolute_difference_as_percent_of_the_mean_size": 0.0, "mean_absolute_difference_in_changes_between_members_as_percent_of_their_mean_size": null}, "RPA against CCSD(T)-corrected": {"on_each_member's_sign": {"agree": 2, "disagree": 0}, "on_each_pair's_order": {"agree": 0, "disagree": 0, "too_close_to_tell": 1}, "mean_difference": 0.025, "mean_absolute_difference_as_percent_of_the_mean_size": 25.0, "mean_absolute_difference_in_changes_between_members_as_percent_of_their_mean_size": null}, "r²SCAN+rVV10 against CCSD(T)-corrected": {"on_each_member's_sign": {"agree": 2, "disagree": 0}, "on_each_pair's_order": {"agree": 0, "disagree": 0, "too_close_to_tell": 1}, "mean_difference": 0.0, "mean_absolute_difference_as_percent_of_the_mean_size": 0.0, "mean_absolute_difference_in_changes_between_members_as_percent_of_their_mean_size": null}, "rev-vdW-DF2 against CCSD(T)-corrected": {"on_each_member's_sign": {"agree": 2, "disagree": 0}, "on_each_pair's_order": {"agree": 0, "disagree": 0, "too_close_to_tell": 1}, "mean_difference": -0.005, "mean_absolute_difference_as_percent_of_the_mean_size": 5.0, "mean_absolute_difference_in_changes_between_members_as_percent_of_their_mean_size": null}, "RPBE-D3 against CCSD(T)-corrected": {"on_each_member's_sign": {"agree": 2, "disagree": 0}, "on_each_pair's_order": {"agree": 0, "disagree": 0, "too_close_to_tell": 1}, "mean_difference": -0.015, "mean_absolute_difference_as_percent_of_the_mean_size": 15.0, "mean_absolute_difference_in_changes_between_members_as_percent_of_their_mean_size": null}, "HSE06-D3 against CCSD(T)-corrected": {"on_each_member's_sign": {"agree": 2, "disagree": 0}, "on_each_pair's_order": {"agree": 0, "disagree": 0, "too_close_to_tell": 1}, "mean_difference": -0.04, "mean_absolute_difference_as_percent_of_the_mean_size": 40.0, "mean_absolute_difference_in_changes_between_members_as_percent_of_their_mean_size": null}, "ωB97M-V against CCSD(T)-corrected": {"on_each_member's_sign": {"agree": 2, "disagree": 0}, "on_each_pair's_order": {"agree": 0, "disagree": 0, "too_close_to_tell": 1}, "mean_difference": -0.035, "mean_absolute_difference_as_percent_of_the_mean_size": 35.0, "mean_absolute_difference_in_changes_between_members_as_percent_of_their_mean_size": null}}}]}